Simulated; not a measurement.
{"formula": "BaSnTe2", "space_group": "P2_1/c", "property": "lattice thermal conductivity", "of": {"temperature_K": 300}, "method": {"name": "the phonons' Boltzmann equation with three-phonon, four-phonon and isotope scattering, and wave-like tunnelling between branches, on forces from r²SCAN+rVV10", "program": "The DFT code, phono3py 4.13 and FourPhonon 1.3, with our own scripts for the force constants", "known_error": "In our test of r²SCAN near 300 K on 44 crystals that are bonded in three dimensions, it lay typically 13% above single crystals' measured values and 50% above polycrystals', and one in ten was off by a factor of 2."}, "notes": ["The crystal is taken as perfectly ordered, and any mixing of its elements on one kind of site, as in a solid solution, would usually lower the conductivity, and greatly if their masses differ widely.", "The conductivity is a mean over directions, for the perfect lattice as it is at 0 K, whether or not that survives to this temperature.", "The force constants were fitted to the forces in 86 randomly displaced supercells, with Born charges found by perturbation theory with r²SCAN.", "The strongest bonds set the cubic forces' share, which says little of a loosely held atom.", "The carriers' medians are weighted by the heat that each mode carries, and that of the free path needn't be the product of the other two. These medians follow whichever modes still carry the heat, so more scattering can raise them.", "The carriers' speed along a direction is only its part that way, and the figures that name no direction are of the mean.", "Branches are counted from the lowest at each wavevector.", "The phonons' mesh has 405 wavevectors, and a listed mode's share of the heat is that of all its equivalent wavevectors together. The modes nearest Γ also stand for the longer waves that the mesh misses, so their shares, and those of the lowest frequencies, depend on the mesh.", "Tunnelling between branches is in the conductivity, and is left out of the shares of the heat and of the medians.", "An element's sites are numbered in the order in which the structure lists them.", "Wavevectors q are in the reciprocal axes of the conventional cell.", "The values leave out spin–orbit coupling.", "The remaining notes are on the crystal's structure and ground state.", "The gap in r²SCAN+rVV10 is typically 20 to 30% too narrow, by our tests."], "caution": "The crystal's structure or ground state is in some doubt; see the notes after the results.", "structure": {"cell": {"a": 6.802, "b": 12.942, "c": 6.847, "beta": 98.03}, "sites": [["Ba", "4e", 0.1082, 0.1045, 0.2879], ["Sn", "4e", 0.5773, 0.135, 0.8346], ["Te", "4e", 0.1495, 0.1306, 0.7961], ["Te", "4e", 0.3848, 0.6433, 0.0989]], "relaxed_in": "r²SCAN+rVV10", "starting_structure": "a guess, made by putting other elements into another crystal's structure, and relaxing or resizing it with learned potentials"}, "values": {"conductivity_W_per_m_K": 0.95, "conductivity_by_axis_W_per_m_K": {"a": 1.0, "b": 0.58, "c": 1.3}, "principal_conductivities_W_per_m_K": [0.58, 0.84, 1.4], "isotopically_pure_conductivity_W_per_m_K": 0.96, "conductivity_in_100_nm_grains_W_per_m_K": 0.85, "conductivity_by_axis_within_one_100_nm_grain_W_per_m_K": {"a": 0.88, "b": 0.51, "c": 1.2}, "frequency_below_which_heat_is_carried_in_100_nm_grains_cm-1": {"50%": 47, "90%": 100}, "percent_of_heat_by_the_lowest_three_branches_in_100_nm_grains": 30, "lattice_thermal_diffusivity_mm2_per_s": 0.87, "isochoric_heat_capacity_MJ_per_m3_K": 1.09, "heat_carriers": {"median_free_path_nm": 5.8, "median_speed_km_per_s": 1.2, "median_lifetime_ps": 5.9, "percent_of_heat_capacity_that_carries_half_the_heat": 6.6}, "heat_carriers_along_the_best_direction": {"median_speed_km_per_s": 1.1, "median_lifetime_ps": 5.4, "percent_of_heat_capacity_that_carries_half_the_heat": 3.5}, "heat_carriers_along_the_worst_direction": {"median_speed_km_per_s": 0.74, "median_lifetime_ps": 6.1, "percent_of_heat_capacity_that_carries_half_the_heat": 2.5}, "frequency_below_which_heat_is_carried_cm-1": {"50%": 42, "90%": 96}, "percent_of_heat_by_frequency_cm-1": {"0 to 20": 25, "20 to 40": 24, "40 to 60": 17, "60 to 80": 16, "80 to 100": 9, "100 to 120": 6, "over 120": 3}, "percent_of_heat_by_branch": {"1": 13, "2": 13, "3": 9, "4": 2, "5": 3, "6": 4, "7 to 48": 56}, "modes_that_carry_the_most_heat": [{"branch": 2, "at": "q = (0, 1/5, 0)", "equivalent_wavevectors": 2, "frequency_cm-1": 8, "speed_km_per_s": 1.5, "lifetime_ps": 74, "percent_of_heat": 1.3}, {"branch": 2, "at": "q = (0, 0, 1/9)", "equivalent_wavevectors": 2, "frequency_cm-1": 6, "speed_km_per_s": 1.3, "lifetime_ps": 83, "percent_of_heat": 1.2}, {"branch": 2, "at": "q = (1/9, 0, 0)", "equivalent_wavevectors": 2, "frequency_cm-1": 7, "speed_km_per_s": 1.5, "lifetime_ps": 60, "percent_of_heat": 1.1}, {"branch": 3, "at": "q = (1/9, 0, 0)", "equivalent_wavevectors": 2, "frequency_cm-1": 17, "speed_km_per_s": 2.9, "lifetime_ps": 15, "percent_of_heat": 1.0}, {"branch": 3, "at": "q = (0, 0, 1/9)", "equivalent_wavevectors": 2, "frequency_cm-1": 16, "speed_km_per_s": 2.6, "lifetime_ps": 17, "percent_of_heat": 0.9}, {"branch": 3, "at": "q = (0, 1/5, 1/9)", "equivalent_wavevectors": 4, "frequency_cm-1": 18, "speed_km_per_s": 2.2, "lifetime_ps": 15, "percent_of_heat": 0.9}, {"branch": 1, "at": "q = (1/9, 0, 0)", "equivalent_wavevectors": 2, "frequency_cm-1": 5, "speed_km_per_s": 1.3, "lifetime_ps": 66, "percent_of_heat": 0.9}, {"branch": 1, "at": "q = (1/9, 0, −1/9)", "equivalent_wavevectors": 2, "frequency_cm-1": 11, "speed_km_per_s": 1.6, "lifetime_ps": 49, "percent_of_heat": 0.9}], "heat_capacity_weighted_anharmonic_linewidth_percent_of_frequency": 2.2, "cubic_forces_at_classical_thermal_displacements_percent_of_harmonic": 24, "four_phonon_percent_of_heat_carrying_phonons_scattering": 13, "tunnelling_percent_of_conductivity": 11}, "ground_state": {"method": "r²SCAN+rVV10", "program": "dft", "energy_above_hull_meV_per_atom": 24, "magnetic_order": "none"}, "notes_on_the_results": {"notes": ["The direction of the lowest principal value lies along b.", "The conductivity would be 16% higher without four-phonon scattering, and 4% lower in the relaxation-time approximation.", "Our own correction for the longest sound waves, which phono3py's mesh samples poorly, gives 6% of the conductivity.", "The grains' walls are taken to scatter every phonon. The conductivity in grains includes 0.11 W/(m K) of tunnelling, which was calculated again with the walls' scattering added to the modes' widths. The values by axis within one grain include tunnelling.", "Tunnelling isn't calculated again for the mean values without four-phonon scattering and with one isotope of each element, but is held at 0.11 W/(m K).", "By the fitted force constants, the lowest optical mode at Γ is 21 cm⁻¹, with 43% of its kinetic energy on Te (25% on Te2 and 18% on Te1), 42% on Ba and 14% on Sn; and the lowest mode of the waves that double the cell, at q = (0, 1/2, 0), is 12 cm⁻¹, with 49% of its kinetic energy on Te (26% on Te2 and 22% on Te1), 29% on Ba and 23% on Sn. Under 40 cm⁻¹ the fit can be off by tens of cm⁻¹, and can hide a weak instability. A mode can be low because its atoms are heavy, so these shares needn't show which atom is held most loosely.", "A separate calculation of its harmonic spectrum, by frozen waves, found no imaginary mode at its own wavevectors.", "The remaining notes are on the crystal's structure and ground state.", "The crystal's relaxation moved far from the starting structure."]}, "run_times": {"this_property": ["Drawing of randomly displaced supercells: 2 s on 4 vCPUs (AMD EPYC).", "r²SCAN+rVV10 single point, 90 runs: from 16 s (48 atoms, 4 k-points) to 2.9 min (64 atoms, 16 k-points) on 16 vCPUs, summing to 2.0 h.", "r²SCAN DFPT permittivity and Born charges with their ground state (16 atoms, 36 k-points, 256-point k-mesh for the density and further k-points of its own for the field's response): 14 min on 16 vCPUs (Intel Xeon).", "phono3py and FourPhonon, phonon Boltzmann transport with three-phonon scattering and randomly sampled four-phonon processes, after a fit of force constants to given forces (16 atoms, 405 three-phonon q-points): 4.4 min on 16 vCPUs (AMD EPYC).", "Together these used 37 vCPU-hours."]}}